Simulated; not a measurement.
{"material": "amorphous Si₆₅Al₃₅ oxide", "family": "silicate, aluminate and oxynitride glasses", "design": {"Al": 35, "Mg": 0, "Sr": 0, "La": 0, "Y": 0, "Sc": 0, "Ta": 0, "Ti": 0, "nitrogen": 0}, "nominal_atomic_percent": {"Si": 23.01, "Al": 12.39, "O": 64.6}, "method": "One small cell of this glass, which a learned potential quenched from the melt. r²SCAN in the DFT code relaxed the atoms without spin, in a cell whose volume the potential had set, and HSE06 was run on the result. A gap lies between a cell's highest filled and lowest empty levels at Γ, so tail and defect states count. The formation energy is from the elements' crystals and O₂ and N₂ molecules, with no correction. The quench is many orders of magnitude faster than any real melt's, and the glass has no hydrogen or pores, so a deposited film may be denser or lighter. This composition may crystallise or unmix when it is really melted.", "check_against_measurements": "None of these values has been checked against measurements.", "atoms_in_the_cell": {"Al": 10, "O": 51, "Si": 18}, "shows_crystalline_order": false, "formation_energy_ev_per_atom": -2.947, "r2scan_gap_ev": 5.022, "hse06_gap_ev": 6.126, "relaxation": {"converged": true, "steps": 6, "energy_change_ev": -0.091, "largest_force_left_ev_per_angstrom": 0.051}, "structure_from_the_learned_potential": {"cubic_cell_side_angstrom": 10.393, "positions_angstrom": {"Al": [[9.154, 7.854, 4.205], [2.6, 1.794, 6.269], [0.853, 3.04, 3.731], [5.656, 6.137, 0.63], [6.548, 7.577, 8.401], [1.361, 2.671, 9.058], [3.465, 0.25, 8.967], [4.564, 7.275, 5.6], [6.866, 8.887, 5.467], [0.892, 0.763, 0.534]], "O": [[9.737, 8.999, 3.087], [7.297, 5.62, 0.544], [7.194, 10.388, 7.283], [9.786, 9.949, 7.815], [7.775, 8.665, 8.986], [8.362, 3.595, 8.548], [3.235, 3.284, 5.752], [8.084, 2.81, 0.694], [2.6, 8.898, 3.673], [9.418, 5.868, 9.398], [0.899, 2.322, 7.329], [9.699, 4.798, 1.313], [5.544, 7.691, 9.975], [6.108, 9.122, 1.805], [8.832, 8.425, 5.914], [8.291, 1.032, 9.32], [10.01, 9.976, 0.556], [6.899, 0.184, 4.91], [4.04, 5.729, 5.075], [1.565, 5.389, 5.915], [2.829, 9.114, 8.446], [4.587, 4.181, 7.903], [5.891, 7.905, 6.711], [10.156, 2.538, 2.519], [0.794, 9.352, 5.585], [2.024, 1.095, 9.571], [0.227, 2.481, 0.056], [5.167, 8.373, 4.352], [3.872, 1.616, 7.798], [4.378, 5.259, 10.29], [2.272, 4.09, 9.144], [6.17, 2.332, 6.57], [8.781, 1.754, 6.121], [0.999, 1.723, 4.968], [1.993, 0.297, 1.805], [4.856, 10.282, 9.962], [5.537, 6.642, 2.295], [9.141, 7.421, 1.124], [6.062, 2.448, 9.204], [3.005, 8.045, 6.127], [0.768, 7.68, 7.498], [2.109, 4.212, 3.647], [7.414, 7.891, 3.923], [9.419, 5.334, 6.903], [10.127, 3.741, 5.124], [7.117, 5.97, 8.111], [1.229, 8.144, 1.527], [3.083, 0.246, 5.706], [3.139, 6.425, 8.196], [9.906, 6.329, 4.477], [3.674, 8.647, 1.241]], "Si": [[10.216, 8.807, 6.766], [10.269, 2.313, 6.018], [9.593, 3.194, 1.174], [2.4, 7.771, 7.718], [7.23, 1.166, 6.129], [8.851, 5.968, 0.525], [5.074, 9.014, 0.516], [8.29, 10.074, 8.474], [3.581, 4.991, 8.932], [2.37, 9.326, 5.191], [6.031, 7.982, 2.998], [2.382, 9.142, 2.08], [7.651, 2.498, 9.54], [10.371, 5.337, 5.626], [10.072, 8.686, 1.547], [2.821, 4.678, 5.058], [8.511, 5.207, 8.229], [5.177, 2.68, 7.84]]}}, "structure_relaxed_by_dft": {"cubic_cell_side_angstrom": 10.393, "positions_angstrom": {"Al": [[9.159, 7.848, 4.214], [2.621, 1.801, 6.227], [0.866, 3.06, 3.711], [5.649, 6.109, 0.64], [6.524, 7.587, 8.416], [1.353, 2.656, 9.04], [3.473, 0.246, 8.976], [4.553, 7.284, 5.59], [6.823, 8.904, 5.445], [0.869, 0.738, 0.526]], "O": [[9.777, 8.987, 3.105], [7.292, 5.598, 0.495], [7.208, 10.388, 7.275], [9.778, 9.931, 7.866], [7.743, 8.68, 9.008], [8.339, 3.628, 8.58], [3.262, 3.295, 5.761], [8.079, 2.817, 0.709], [2.528, 8.906, 3.671], [9.419, 5.906, 9.403], [0.893, 2.311, 7.31], [9.699, 4.797, 1.307], [5.527, 7.674, 9.991], [6.135, 9.104, 1.801], [8.851, 8.42, 5.931], [8.29, 1.06, 9.313], [9.989, 9.953, 0.582], [6.885, 0.203, 4.899], [4.039, 5.737, 5.078], [1.566, 5.364, 5.93], [2.849, 9.099, 8.45], [4.616, 4.193, 7.901], [5.867, 7.933, 6.715], [10.182, 2.528, 2.498], [0.796, 9.421, 5.636], [2.002, 1.07, 9.55], [0.219, 2.468, 0.042], [5.17, 8.378, 4.341], [3.889, 1.612, 7.801], [4.362, 5.244, 10.288], [2.268, 4.078, 9.095], [6.193, 2.336, 6.575], [8.794, 1.741, 6.104], [1.034, 1.744, 4.954], [1.991, 0.27, 1.77], [4.854, 10.269, 9.976], [5.561, 6.619, 2.307], [9.103, 7.413, 1.173], [6.059, 2.463, 9.208], [2.982, 8.052, 6.112], [0.768, 7.695, 7.509], [2.125, 4.218, 3.655], [7.413, 7.902, 3.939], [9.428, 5.324, 6.92], [10.129, 3.736, 5.104], [7.118, 5.997, 8.084], [1.224, 8.126, 1.491], [3.12, 0.249, 5.677], [3.158, 6.427, 8.182], [9.925, 6.329, 4.489], [3.695, 8.635, 1.288]], "Si": [[10.212, 8.824, 6.781], [10.28, 2.308, 5.995], [9.594, 3.197, 1.166], [2.396, 7.769, 7.71], [7.237, 1.162, 6.127], [8.844, 5.966, 0.529], [5.079, 9.003, 0.535], [8.271, 10.08, 8.492], [3.584, 4.983, 8.919], [2.351, 9.349, 5.186], [6.041, 7.968, 2.988], [2.368, 9.12, 2.063], [7.641, 2.517, 9.561], [10.371, 5.327, 5.632], [10.071, 8.66, 1.56], [2.827, 4.681, 5.063], [8.509, 5.233, 8.246], [5.188, 2.686, 7.836]]}}, "run_times": ["a learned potential's quench at 7 K/ps in LAMMPS, 4 melts to a run, 4 runs (401 to 404 atoms): 3,401 to 4,683 s each on 4 vCPUs (AMD EPYC).", "a learned potential's quench of 6 small cells in LAMMPS (79 atoms): 180 s on 4 vCPUs (AMD EPYC).", "r²SCAN relaxation, 6 runs (79 to 82 atoms): 28 to 71 s each on 16 vCPUs (Intel Xeon).", "r²SCAN single point, 6 runs (79 to 82 atoms): 8 to 15 s each on 16 vCPUs (Intel Xeon).", "HSE06 single point, 6 runs (79 to 82 atoms): 21 to 55 s each on 16 vCPUs (Intel Xeon)."]}